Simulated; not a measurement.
{"material": "Pnma TlAgTe(100) on Fd-3m MgSc₂S₄(100)", "family": "junctions of semiconductors and insulators", "design": {"substrate": "MgSc2S4", "film": "TlAgTe", "fit": 1}, "method": "One abrupt interface between two stoichiometric slabs in vacuum, at 0 K, with the film strained to the substrate. Each crystal was relaxed beforehand in r²SCAN+rVV10 in VASP. The learned potential PET-MAD ranked its faces and endings, and with D3 chose the arrangement, and but for a ferromagnet set the film's thinning and inner displacements and each slab's far face, which DFT holds as they are. r²SCAN+rVV10 in our DFT code (PAW, 480 eV, dipole correction) relaxed up to 6 Å on each side of the interface, and the same atoms of each slab alone, for up to three pairs of endings. The values are those of the pair with the highest work of separation less what its two cuts cost in the potential. Band edges are those of the unstrained bulk crystals in HSE06, plus any spin–orbit shift from r²SCAN in VASP, lined up by the atoms' potentials in each slab's middle, and followed to the interface along any field there.", "check_against_measurements": {"summary": "The valence offsets were compared with published measurements on 103 pairs, whatever face was measured, and the conduction offsets on 40, many of them derived from measured gaps. They were 0.91 and 0.93 eV off (root mean square). Half of the valence offsets were within 0.38 eV, but 19 missed by over 1 eV, and the worst by 3.9 eV. Sorted afterwards, those with a face that is said to be made neutral by a partly filled plane, or with a warning of a field, did no better than predicting no change, and those with a gap of over 6 eV were about 1.2 eV off. The work and the dipole are unchecked. About a fifth of the library was added after this comparison: most of its magnets, ordered alloys and semimetals, every crystal of over 24 atoms, and those with Pr, Nd or a noble gas.", "properties": {"valence offset": {"bar": "missed, with a mean error in a change of 0.92 eV, against a bar of 0.35 and 1.76 for predicting no change", "least_change_taken_as_resolved": "0.95 eV"}, "conduction offset": {"bar": "missed, with a mean error in a change of 0.70 eV, against a bar of 0.35 and 1.42 for predicting no change", "least_change_taken_as_resolved": "0.95 eV"}}}, "warnings": ["Spin–orbit coupling may close or invert TlAgTe's gap, which these edges don't allow for, so they may be out by a few tenths of an eV.", "Nothing tests whether the two crystals would react, or whether this interface could be grown. Other faces, endings or oxygen contents can give very different values."], "caution": "Some of these results are doubtful; see the notes after them.", "substrate": {"formula": "MgSc2S4", "space_group": "Fd-3m", "lattice_lengths_A": [10.634, 10.634, 10.634], "face": "(100)", "cells_in_the_ending": 1, "outer_planes_before_relaxing": "ScS₂, Mg at 1.4 Å, Sc₂S₄ at 2.7 Å", "hse06_gap_eV": 2.61, "spin_orbit_coupling_included": false, "bare_ionisation_energy_eV": 7.73, "bare_electron_affinity_eV": 5.12}, "film": {"formula": "TlAgTe", "space_group": "Pnma", "lattice_lengths_A": [8.725, 4.876, 7.83], "face": "(100)", "cells_in_the_ending": 1, "outer_planes_before_relaxing": "Tl, AgTe at 1.6 Å, AgTe at 3.0 Å", "hse06_gap_eV": 0.88, "spin_orbit_coupling_included": true, "bare_ionisation_energy_eV": 4.16, "bare_electron_affinity_eV": 3.28}, "fit": "3 cells of TlAgTe(100) on 2 of MgSc₂S₄(100), with [001] along [011], in 113.1 Å² and 206 atoms; the film is strained by +2.8% and −4.0% in the plane and +1.1% along its normal", "values": {"valence_offset_eV": 1.97, "conduction_offset_eV": 0.24, "work_of_separation_J_per_m2": 0.81, "shortest_distance_across_A": 2.59, "interface_dipole_eV": -1.61, "alignment": "staggered (type II), with the lower conduction edge in MgSc₂S₄ and the higher valence edge in TlAgTe"}, "standard_errors": {}, "definitions": {"valence_offset_eV": "The film's valence edge less the substrate's.", "conduction_offset_eV": "The film's conduction edge less the substrate's.", "work_of_separation_J_per_m2": "The energy to part the interface into two relaxed slabs, with the film still strained.", "shortest_distance_across_A": "The shortest distance between an atom of the substrate and one of the film.", "interface_dipole_eV": "How far joining raises the film's levels against the substrate's, from where a common vacuum level puts them."}, "search": ["the learned potential PET-MAD, with D3's dispersion, relaxed 64 placings of 2 pairs of endings, and has a work of separation of 0.82 J/m² for this one", "MgSc₂S₄ ends, before relaxing and in one cell of its face, in ScS₂, Mg at 1.4 Å, Sc₂S₄ at 2.7 Å", "TlAgTe ends, before relaxing and in one cell of its face, in Tl, AgTe at 1.6 Å, AgTe at 3.0 Å"], "other_endings": ["in the same DFT with TlAgTe ending in Tl, AgTe at 1.4 Å, AgTe at 2.7 Å, which ranks 0.47 J/m² behind: valence offset +2.02 eV, conduction offset +0.29 eV, dipole −1.16 eV and work of separation 0.35 J/m²"], "bonding": "shortest distance across 2.59 Å (Ag–S, the film's atom first); contacts within 1.17 times their covalent radii and 0.7 Å of both atoms' shortest: Ag–S 2.7 per nm² at 2.59–2.75 Å, Te–Mg 0.9 per nm² at 2.77 Å, Te–Sc 1.8 per nm² at 2.80–2.90 Å, Ag–Sc 1.8 per nm² at 2.97–3.31 Å", "structure": {"cell_A": [[7.52, 0.0, 0.0], [0.0, 15.039, 0.0], [0.0, 0.0, 60.48]], "symbols": "S Sc S Mg S S Sc Sc S S Mg S S Sc Sc S S Mg S S Sc Sc S S Mg S S Sc Sc S S Mg S S Sc Sc S S Mg S S Sc Sc S S Mg S Sc S S Sc S Mg S S Sc Sc S S Mg S S Sc Sc S S Mg S S Sc Sc S S Mg S S Sc Sc S S Mg S S Sc Sc S S Mg S S Sc Sc S S Mg S Sc S Tl Ag Te Te Ag Tl Tl Ag Te Te Ag Tl Tl Ag Te Te Ag Tl Tl Ag Te Te Ag Tl Tl Ag Te Te Ag Tl Tl Ag Te Te Ag Tl Tl Ag Te Te Ag Tl Tl Ag Te Te Ag Tl Tl Ag Te Te Ag Tl Tl Ag Te Te Ag Tl Tl Ag Te Te Ag Tl Tl Ag Te Te Ag Tl Tl Ag Te Te Ag Tl Tl Ag Te Te Ag Tl Tl Ag Te Te Ag Tl Tl Ag Te Te Ag Tl Tl Ag Te Te Ag Tl Tl Ag Te Te Ag Tl", "substrate_atoms": 98, "positions_from_the_learned_potential_A": [[5.63, 0.38, 7.36], [3.73, 0.36, 8.65], [1.78, 1.71, 8.1], [7.42, 0.27, 8.88], [3.67, 5.58, 10.04], [3.92, 1.96, 10.61], [1.82, 3.39, 10.13], [5.59, 3.92, 10.6], [7.28, 2.04, 10.61], [0.04, 5.49, 10.28], [3.81, 14.84, 11.85], [5.8, 3.9, 13.06], [1.83, 3.77, 12.83], [0.12, 5.68, 12.97], [0.02, 1.95, 13.08], [1.79, 0.05, 13.13], [5.83, 15.03, 13.14], [3.76, 3.76, 14.37], [-0.0, 1.77, 15.62], [-0.0, 5.75, 15.62], [5.64, -0.0, 15.7], [1.88, -0.0, 15.7], [3.76, 5.75, 15.77], [3.76, 1.77, 15.77], [-0.0, 3.76, 17.03], [1.99, -0.0, 18.28], [5.53, -0.0, 18.28], [3.76, 1.88, 18.35], [3.76, 5.64, 18.35], [5.53, 3.76, 18.43], [1.99, 3.76, 18.43], [0.0, 0.0, 19.68], [3.78, 5.44, 20.87], [3.78, 1.98, 20.93], [1.9, 3.74, 21.0], [5.68, 3.71, 21.02], [0.05, 1.98, 21.08], [0.04, 5.53, 21.07], [3.88, 15.04, 22.35], [5.79, 3.77, 23.59], [1.86, 3.88, 23.57], [7.42, 5.61, 23.61], [0.07, 1.94, 23.63], [1.84, 15.02, 23.75], [5.8, 0.11, 23.81], [1.73, 3.98, 26.01], [0.13, 5.76, 26.14], [1.35, 7.85, 26.42], [0.37, 1.98, 26.22], [5.63, 7.9, 7.36], [3.73, 7.88, 8.65], [1.78, 9.23, 8.1], [7.42, 7.79, 8.88], [3.67, 13.1, 10.04], [3.92, 9.48, 10.61], [1.82, 10.91, 10.13], [5.59, 11.44, 10.6], [7.28, 9.56, 10.61], [0.04, 13.01, 10.28], [3.81, 7.32, 11.85], [5.8, 11.42, 13.06], [1.83, 11.29, 12.83], [0.12, 13.2, 12.97], [0.02, 9.47, 13.08], [1.79, 7.57, 13.13], [5.83, 7.51, 13.14], [3.76, 11.28, 14.37], [-0.0, 9.29, 15.62], [-0.0, 13.27, 15.62], [5.64, 7.52, 15.7], [1.88, 7.52, 15.7], [3.76, 13.27, 15.77], [3.76, 9.29, 15.77], [-0.0, 11.28, 17.03], [1.99, 7.52, 18.28], [5.53, 7.52, 18.28], [3.76, 9.4, 18.35], [3.76, 13.16, 18.35], [5.53, 11.28, 18.43], [1.99, 11.28, 18.43], [-0.0, 7.52, 19.68], [3.74, 13.04, 20.93], [3.72, 9.51, 21.05], [1.8, 11.35, 21.01], [5.64, 11.32, 20.98], [7.51, 9.55, 21.08], [7.47, 13.09, 21.13], [3.77, 7.29, 22.25], [5.64, 11.34, 23.6], [1.71, 11.38, 23.6], [7.43, 13.26, 23.73], [7.43, 9.5, 23.66], [2.07, 7.91, 23.99], [5.74, 7.61, 23.58], [3.64, 9.93, 23.57], [0.05, 13.18, 26.32], [1.63, 14.95, 26.22], [7.09, 9.39, 26.18], [7.11, 4.34, 53.12], [2.64, 4.34, 51.45], [1.46, 6.85, 51.88], [5.23, 4.33, 50.46], [6.62, 6.84, 50.38], [0.94, 4.33, 48.89], [3.57, 6.84, 48.82], [5.51, 4.33, 47.48], [6.86, 6.84, 47.3], [3.1, 4.33, 46.08], [1.75, 6.84, 45.92], [7.36, 4.33, 44.63], [4.76, 6.86, 44.34], [2.86, 4.35, 43.06], [1.51, 6.86, 42.89], [5.27, 4.35, 41.67], [6.62, 6.86, 41.5], [1.0, 4.36, 40.21], [3.6, 6.84, 39.93], [5.51, 4.33, 38.65], [6.86, 6.84, 38.48], [3.1, 4.33, 37.26], [1.75, 6.84, 37.09], [7.36, 4.33, 35.8], [4.76, 6.86, 35.52], [2.86, 4.35, 34.24], [1.51, 6.86, 34.07], [5.27, 4.35, 32.85], [6.62, 6.86, 32.67], [1.04, 4.29, 31.38], [3.74, 6.83, 31.42], [6.03, 4.34, 29.12], [6.91, 6.91, 29.72], [3.38, 4.41, 28.19], [2.06, 6.7, 29.04], [5.07, 7.1, 26.54], [7.11, 9.35, 53.12], [2.64, 9.35, 51.45], [1.46, 11.86, 51.88], [5.23, 9.34, 50.46], [6.62, 11.85, 50.38], [0.94, 9.35, 48.89], [3.57, 11.85, 48.82], [5.51, 9.34, 47.48], [6.86, 11.85, 47.3], [3.1, 9.35, 46.08], [1.75, 11.85, 45.92], [7.36, 9.35, 44.63], [4.76, 11.87, 44.34], [2.86, 9.37, 43.06], [1.51, 11.87, 42.89], [5.27, 9.37, 41.67], [6.62, 11.88, 41.5], [1.0, 9.37, 40.21], [3.6, 11.86, 39.93], [5.51, 9.34, 38.65], [6.86, 11.85, 38.48], [3.1, 9.35, 37.26], [1.75, 11.85, 37.09], [7.36, 9.35, 35.8], [4.76, 11.87, 35.52], [2.86, 9.37, 34.24], [1.51, 11.87, 34.07], [5.27, 9.37, 32.85], [6.62, 11.88, 32.67], [1.09, 9.51, 31.31], [3.71, 12.11, 30.93], [5.51, 9.36, 29.72], [6.79, 11.89, 29.75], [3.04, 9.3, 28.29], [0.94, 11.05, 27.64], [4.88, 11.76, 26.81], [7.11, 14.37, 53.12], [2.64, 14.37, 51.45], [1.46, 1.84, 51.88], [5.23, 14.36, 50.46], [6.62, 1.82, 50.38], [0.94, 14.36, 48.89], [3.57, 1.82, 48.82], [5.51, 14.36, 47.48], [6.86, 1.83, 47.3], [3.1, 14.36, 46.08], [1.75, 1.82, 45.92], [7.36, 14.36, 44.63], [4.76, 1.84, 44.34], [2.86, 14.38, 43.06], [1.51, 1.85, 42.89], [5.27, 14.38, 41.67], [6.62, 1.85, 41.5], [1.0, 14.38, 40.21], [3.6, 1.83, 39.93], [5.51, 14.36, 38.65], [6.86, 1.83, 38.48], [3.1, 14.36, 37.26], [1.75, 1.82, 37.09], [7.36, 14.36, 35.8], [4.76, 1.84, 35.52], [2.86, 14.38, 34.24], [1.51, 1.85, 34.07], [5.27, 14.38, 32.85], [6.62, 1.85, 32.67], [1.0, 14.38, 31.36], [3.82, 1.84, 31.16], [6.31, 14.45, 28.35], [6.96, 1.8, 29.75], [3.43, 14.56, 28.33], [2.03, 1.99, 28.69], [4.94, 1.91, 26.2]], "relaxed_positions_A": [[5.63, 0.38, 7.36], [3.73, 0.36, 8.65], [1.78, 1.71, 8.1], [7.42, 0.27, 8.88], [3.67, 5.58, 10.04], [3.92, 1.96, 10.61], [1.82, 3.39, 10.13], [5.59, 3.92, 10.6], [7.28, 2.04, 10.61], [0.04, 5.49, 10.28], [3.81, 14.84, 11.85], [5.8, 3.9, 13.06], [1.83, 3.77, 12.83], [0.12, 5.68, 12.97], [0.02, 1.95, 13.08], [1.79, 0.05, 13.13], [5.83, 15.03, 13.14], [3.76, 3.76, 14.37], [0.0, 1.77, 15.62], [0.0, 5.75, 15.62], [5.64, 0.0, 15.7], [1.88, 0.0, 15.7], [3.76, 5.75, 15.77], [3.76, 1.77, 15.77], [0.0, 3.76, 17.03], [1.99, 0.0, 18.28], [5.53, 0.0, 18.28], [3.76, 1.88, 18.35], [3.76, 5.64, 18.35], [5.53, 3.76, 18.43], [1.99, 3.76, 18.43], [0.0, 0.0, 19.68], [3.79, 5.45, 20.87], [3.79, 1.97, 20.92], [1.9, 3.74, 21.02], [5.68, 3.71, 21.04], [0.06, 1.98, 21.08], [0.05, 5.53, 21.06], [3.88, 15.04, 22.37], [5.78, 3.76, 23.59], [1.85, 3.89, 23.57], [7.4, 5.61, 23.62], [0.06, 1.93, 23.64], [1.84, 15.01, 23.75], [5.79, 0.11, 23.83], [1.75, 3.98, 26.02], [0.13, 5.74, 26.13], [1.31, 7.86, 26.48], [0.4, 1.98, 26.21], [5.63, 7.9, 7.36], [3.73, 7.88, 8.65], [1.78, 9.23, 8.1], [7.42, 7.79, 8.88], [3.67, 13.1, 10.04], [3.92, 9.48, 10.61], [1.82, 10.91, 10.13], [5.59, 11.44, 10.6], [7.28, 9.56, 10.61], [0.04, 13.01, 10.28], [3.81, 7.32, 11.85], [5.8, 11.42, 13.06], [1.83, 11.29, 12.83], [0.12, 13.2, 12.97], [0.02, 9.47, 13.08], [1.79, 7.57, 13.13], [5.83, 7.51, 13.14], [3.76, 11.28, 14.37], [0.0, 9.29, 15.62], [0.0, 13.27, 15.62], [5.64, 7.52, 15.7], [1.88, 7.52, 15.7], [3.76, 13.27, 15.77], [3.76, 9.29, 15.77], [0.0, 11.28, 17.03], [1.99, 7.52, 18.28], [5.53, 7.52, 18.28], [3.76, 9.4, 18.35], [3.76, 13.16, 18.35], [5.53, 11.28, 18.43], [1.99, 11.28, 18.43], [0.0, 7.52, 19.68], [3.75, 13.05, 20.92], [3.71, 9.51, 21.06], [1.81, 11.36, 21.02], [5.65, 11.31, 20.99], [7.52, 9.55, 21.08], [7.47, 13.09, 21.13], [3.75, 7.29, 22.29], [5.64, 11.34, 23.59], [1.71, 11.38, 23.6], [7.42, 13.26, 23.74], [7.44, 9.5, 23.68], [2.07, 7.91, 24.04], [5.75, 7.6, 23.57], [3.64, 9.93, 23.62], [0.06, 13.18, 26.3], [1.65, 14.94, 26.22], [7.05, 9.4, 26.19], [7.13, 4.36, 53.11], [2.66, 4.36, 51.44], [1.48, 6.87, 51.87], [5.25, 4.35, 50.46], [6.64, 6.86, 50.38], [0.95, 4.35, 48.88], [3.59, 6.86, 48.82], [5.52, 4.35, 47.47], [6.88, 6.86, 47.3], [3.12, 4.35, 46.07], [1.77, 6.86, 45.91], [7.38, 4.35, 44.62], [4.78, 6.88, 44.34], [2.87, 4.37, 43.05], [1.52, 6.88, 42.88], [5.28, 4.37, 41.66], [6.63, 6.88, 41.49], [1.02, 4.38, 40.21], [3.62, 6.86, 39.93], [5.52, 4.35, 38.64], [6.88, 6.86, 38.47], [3.12, 4.35, 37.25], [1.77, 6.86, 37.08], [7.38, 4.35, 35.8], [4.78, 6.88, 35.51], [2.87, 4.37, 34.23], [1.52, 6.88, 34.06], [5.28, 4.37, 32.84], [6.63, 6.88, 32.67], [1.02, 4.34, 31.38], [3.76, 6.85, 31.44], [6.03, 4.35, 29.11], [6.9, 6.94, 29.64], [3.36, 4.42, 28.24], [2.08, 6.71, 29.11], [5.04, 7.06, 26.57], [7.13, 9.37, 53.11], [2.66, 9.37, 51.44], [1.48, 11.88, 51.87], [5.25, 9.36, 50.46], [6.64, 11.87, 50.38], [0.95, 9.37, 48.88], [3.59, 11.87, 48.82], [5.52, 9.36, 47.47], [6.88, 11.87, 47.3], [3.12, 9.37, 46.07], [1.77, 11.87, 45.91], [7.38, 9.37, 44.62], [4.78, 11.89, 44.34], [2.87, 9.39, 43.05], [1.52, 11.89, 42.88], [5.28, 9.39, 41.66], [6.63, 11.9, 41.49], [1.02, 9.39, 40.21], [3.62, 11.88, 39.93], [5.52, 9.36, 38.64], [6.88, 11.87, 38.47], [3.12, 9.37, 37.25], [1.77, 11.87, 37.08], [7.38, 9.37, 35.8], [4.78, 11.89, 35.51], [2.87, 9.39, 34.23], [1.52, 11.89, 34.06], [5.28, 9.39, 32.84], [6.63, 11.9, 32.67], [1.07, 9.49, 31.35], [3.7, 12.12, 30.95], [5.52, 9.41, 29.73], [6.8, 11.94, 29.74], [3.05, 9.3, 28.3], [0.93, 11.0, 27.67], [4.91, 11.77, 26.87], [7.13, 14.39, 53.11], [2.66, 14.39, 51.44], [1.48, 1.86, 51.87], [5.25, 14.38, 50.46], [6.64, 1.84, 50.38], [0.95, 14.38, 48.88], [3.59, 1.84, 48.82], [5.52, 14.38, 47.47], [6.88, 1.85, 47.3], [3.12, 14.38, 46.07], [1.77, 1.84, 45.91], [7.38, 14.38, 44.62], [4.78, 1.86, 44.34], [2.87, 14.4, 43.05], [1.52, 1.87, 42.88], [5.28, 14.4, 41.66], [6.63, 1.87, 41.49], [1.02, 14.4, 40.21], [3.62, 1.85, 39.93], [5.52, 14.38, 38.64], [6.88, 1.85, 38.47], [3.12, 14.38, 37.25], [1.77, 1.84, 37.08], [7.38, 14.38, 35.8], [4.78, 1.86, 35.51], [2.87, 14.4, 34.23], [1.52, 1.87, 34.06], [5.28, 14.4, 32.84], [6.63, 1.87, 32.67], [0.99, 14.39, 31.4], [3.81, 1.83, 31.2], [6.31, 14.47, 28.38], [6.95, 1.82, 29.73], [3.42, 14.56, 28.35], [2.05, 1.98, 28.76], [4.96, 1.93, 26.32]], "largest_force_eV_per_A": 0.075}, "notes_on_the_results": {"known_limit": "An outer plane is only partly filled on TlAgTe(100) (which keeps Tl of a plane of Tl₂) and MgSc₂S₄(100) (which keeps ScS₂ of a plane of Sc₂S₄). Such a face's bare levels may be far from a real surface's, and so may the line-up where the crystals hardly bond. The comparison with measurements didn't count these among its partly filled polar planes. Where a line on other endings gives only their values, their warnings weren't printed. Such an ending may have a field, charge in its bands, next to no gap or rearranged atoms, as about half of those in a test of junctions did. Our DFT code often warns that a k-mesh, which is shifted off Γ, lacks the crystal's symmetry. For 107 bulk crystals with that warning, the HSE06 gaps were within 0.1 eV of VASP's. Its effect on the slabs is untested.", "warnings": ["The interface has rearranged, moving an atom of S in MgSc₂S₄ by 4.2 Å and an atom of Ag in TlAgTe by 1.6 Å. The work includes that, and another search could end elsewhere."]}, "run_times": ["structure search with the learned potential PET-MAD and D3 (206 atoms): 887 s on 16 vCPUs (AMD EPYC).", "r²SCAN+rVV10 potentials and edges of a bulk crystal in our DFT code, 2 runs (12 to 14 atoms): 10 to 13 s each on 16 vCPUs (AMD EPYC).", "HSE06 band edges of a bulk crystal in our DFT code, 2 runs (12 to 14 atoms): 12 to 20 s each on 16 vCPUs (AMD EPYC).", "r²SCAN+rVV10 relaxation of a slab in our DFT code, 5 runs (98 to 206 atoms): 65 to 828 s each on 16 vCPUs (AMD EPYC).", "r²SCAN+rVV10 single point of a slab in our DFT code, 2 runs (206 atoms): 728 to 789 s each on 60 vCPUs (Intel Xeon).", "r²SCAN+rVV10 single point of a slab in our DFT code, 3 runs (98 to 108 atoms): 78 to 522 s each on 16 vCPUs (AMD EPYC, Intel Xeon)."]}